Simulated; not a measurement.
{"property": "how strain changes a point defect's energies", "host": "rhombohedral LaAlO3", "formula": "LaAlO3", "defect": "F on a site of O paired with an interstitial H", "symbol": "F_O–H_i", "method": "Plane-wave PAW DFT, in a supercell of 160 sites with one k-point away from Γ, Gaussian smearing of 0.01 eV and no symmetry, at 0 K and without vibrations, dispersion or spin–orbit coupling. Each charge starts from its own lowest site, structure and spin, which a search of many sites, rebonded shapes and random moves had found in r²SCAN and HSE06, without strain and with an older build. HSE06 relaxed the atoms to 0.005 eV/Å without strain, and to 0.01 at each strain of the series. DD-r²SCAN and r²SCAN each moved the atoms again, without strain. Each method has its own lattice and elastic constants, and its cutoff's middle is 510 eV in HSE06, 570 eV in DD-r²SCAN and 570 eV in r²SCAN. DD-r²SCAN is a dielectric-dependent global hybrid on r²SCAN, whose 22.6% of exact exchange is the inverse of r²SCAN's optical permittivity. Each relaxed cell was searched for lower electronic states. A strained one starts from the unstrained structure and magnetic order, so another form may come lower under strain. Dipoles come from the stress less the perfect supercell's, averaged over the defect's own symmetry. Charged formation energies have Kumagai and Oba's correction, with r²SCAN's static permittivity and its slope in the strain. Their dipoles take the band edge's own slope, in place of the program's estimated offset.", "known_error": "Against measurements, and as a share of their mean size, HSE06 missed the volumes of 12 dopants in Si, Ge, GaAs and diamond by 20% on average, the pressure shifts of 16 levels in Si, Ge, GaAs and InP by 19%, and the traceless dipoles of 6 defects in Si and diamond by 26%, with every clear sign right. Most of those levels' shifts are largely the band's own. No other host was checked, and so no oxide or nitride.", "definitions": "Strain and stress are positive in tension. The conventional cell's a lies along x and its b in the plane of x and y, and tensors are listed as xx, yy, zz, yz, xz and xy. The elastic dipole is minus the formation energy's slope in the strain, with the atoms' chemical potentials fixed. The relaxation volume is that energy's slope in the pressure, where 1 Å³ is 6.24 meV/GPa. It's the crystal's change of volume at a fixed number of sites. An atom's listed neighbours are only its nearest, and may leave out bonds that are over about a tenth longer. A charged defect's values depend on where its electrons go, and have the Fermi level tied to the valence band's top unless they name the conduction band. Where a strain splits either edge, dipoles and slopes take its mean, while the series takes the highest valence state and the lowest conduction one. Under biaxial strain the crystal is a film on the named plane with a free face, and under uniaxial stress a bar along the named direction with free sides, both by linear elasticity. Slopes are for the printed orientation under each equivalent plane or direction. The series takes at each sign the one that lowers the energy most, as if the defect could turn. Each charge is oriented and turned by itself, so the difference of two charges' printed slopes needn't be a level's. The values hold only for the printed form and its copies under the host's symmetry. Any form on an unlike site or along an unlike bond wasn't strained, though it can lie close in energy and have slopes of the other sign.", "notes": ["This host's stress is far from linear in a strain of 1%, so its elastic constants, and the volumes and slopes that rest on them, are rough.", "At the charge +2: In the search this pair lay above its separated parts at every Fermi level, so it isn't bound, and would last only while they can't move.", "At a uniaxial strain of -1% in HSE06, the charge +2 may have changed its form, as an atom moved 0.42 Å.", "The series has no value for the charge +2 at a biaxial strain of -2% and a biaxial strain of -1%, since the whole supercell distorted, so the strained host may not be stable around it.", "At a biaxial strain of -2% in HSE06, the charge 0 may have changed its form, as an atom moved 1.03 Å and its energy is 95 meV lower than the stresses account for.", "At a uniaxial strain of +1% in HSE06, the charge 0 may have changed its form, as its energy is 17 meV higher than the stresses account for."], "host_crystal": {"space_group": "R-3c", "a_b_c_Å": {"HSE06": [5.359, 5.359, 13.07], "DD-r²SCAN": [5.341, 5.341, 13.046], "r²SCAN": [5.369, 5.369, 13.111]}, "volume_per_atom_Å3": {"HSE06": 10.83, "DD-r²SCAN": 10.74, "r²SCAN": 10.91}, "bulk_modulus_GPa": {"HSE06": 200, "DD-r²SCAN": 211, "r²SCAN": 200}, "elastic_constants_in_HSE06_GPa": {"C11": 333, "C12": 166, "C13": 95, "C14": 47, "C24": -47, "C33": 425, "C44": 115, "C56": 47, "C66": 83}, "band_gap_eV": {"HSE06": 5.46, "DD-r²SCAN": 6.22, "r²SCAN": 4.39}, "gap_under_pressure_meV_per_GPa": {"HSE06": -9.1, "DD-r²SCAN": -8.3, "r²SCAN": -5.9}, "dipole_to_add_per_unit_charge_for_the_conduction_band_in_HSE06_eV": [-3.9, -3.9, 2.6, 0.0, 0.0, 0.0]}, "states": [{"charge": 2, "net_spin_μB": 0, "structure_in_HSE06": {"point_group_within_0.1_Å": "1", "in_words": "One H lies between the sites, with 1 O at 0.97 Å. One F has 2 Al at 1.99 to 2.00 Å, 2 La at 2.58 to 2.70 Å and 1 La at 2.85 Å, and lies on a site of O, which in the perfect crystal has 6 neighbours at a mean 2.42 Å.", "nearest_atoms_Å": ["H -1.16 -0.72 0.82", "F 1.20 0.72 -0.82", "O -1.86 -0.89 1.47", "Al 0.97 -0.95 -1.88", "Al 0.98 2.29 0.39", "La 1.13 -0.93 1.51", "La 3.78 0.68 -0.77", "La 1.01 2.27 -3.01"]}, "Bader_charges_and_volumes_in_HSE06": "H +0.57 e and 1.1 Å³; F -0.91 e and 10.2 Å³; the perfect host's Al +2.59 e and 3.1 Å³; the perfect host's La +2.19 e and 16.3 Å³; the perfect host's O -1.59 e and 11.6 Å³", "elastic_dipole_eV": {"HSE06": [7.5, 5.9, 6.6, -2.1, 4.4, -2.4], "DD-r²SCAN": [7.7, 5.3, 6.5, -2.4, 4.7, -2.6], "r²SCAN": [7.4, 5.8, 6.2, -2.2, 4.4, -2.3]}, "relaxation_volume_Å3": {"HSE06": 5.3, "DD-r²SCAN": 4.9, "r²SCAN": 5.2}, "relaxation_volume_with_the_Fermi_level_at_the_conduction_band_Å3": {"HSE06": 2.4, "DD-r²SCAN": 2.3, "r²SCAN": 3.3}, "slopes_of_the_formation_energy": {"meV_per_%_of_biaxial_strain": {"(0 0 1)": {"HSE06": -104, "DD-r²SCAN": -101, "r²SCAN": -105}}, "meV_per_%_of_strain_under_uniaxial_stress": {"[1 0 0]": {"HSE06": -49, "DD-r²SCAN": -57, "r²SCAN": -50}, "[1 1 0]": {"HSE06": 47, "DD-r²SCAN": 52, "r²SCAN": 45}, "[0 1 0]": {"HSE06": -67, "DD-r²SCAN": -66, "r²SCAN": -66}}}}, {"charge": 0, "net_spin_μB": 0, "structure_in_HSE06": {"point_group_within_0.1_Å": "1", "in_words": "One F has 1 Al at 1.84 Å, 1 H at 1.91 Å and 2 La at 2.34 to 2.47 Å, and lies 0.80 Å from a site of O, which in the perfect crystal has 6 neighbours at a mean 2.42 Å. One H lies between the sites, with 1 Al at 1.79 Å, 1 F at 1.91 Å, 1 O at 2.07 Å and 2 La at 2.15 to 2.16 Å. The host's other largest moves are O by 0.41 Å and O by 0.38 Å.", "nearest_atoms_Å": ["F -0.33 -0.84 -0.31", "H 0.33 0.84 0.31", "Al 1.40 0.61 -1.12", "Al -1.47 -1.18 1.11", "O 1.75 2.26 -0.19", "La 1.34 0.50 2.18", "La -1.40 2.08 -0.03", "O -1.44 -2.85 0.18", "La -1.43 -1.09 -2.36", "La 1.32 -2.66 -0.04"]}, "Bader_charges_and_volumes_in_HSE06": "F -0.89 e and 9.5 Å³; H -0.63 e and 5.3 Å³", "elastic_dipole_eV": {"HSE06": [6.8, 17.8, 8.9, -0.3, 0.4, 12.1], "DD-r²SCAN": [7.6, 17.9, 8.0, -0.5, 0.5, 11.3], "r²SCAN": [7.2, 17.2, 7.7, -0.3, 0.3, 11.2]}, "relaxation_volume_Å3": {"HSE06": 9.0, "DD-r²SCAN": 8.5, "r²SCAN": 8.6}, "slopes_of_the_formation_energy": {"meV_per_%_of_biaxial_strain": {"(0 0 1)": {"HSE06": -206, "DD-r²SCAN": -219, "r²SCAN": -209}}, "meV_per_%_of_strain_under_uniaxial_stress": {"[1 0 0]": {"HSE06": 38, "DD-r²SCAN": 25, "r²SCAN": 29}, "[1 1 0]": {"HSE06": -249, "DD-r²SCAN": -237, "r²SCAN": -233}, "[0 1 0]": {"HSE06": 74, "DD-r²SCAN": 58, "r²SCAN": 64}}}}], "levels": [{"transition": "(+2/0)", "above_the_valence_band_eV": {"HSE06": 3.85, "DD-r²SCAN": 4.35, "r²SCAN": 3.04}, "growth_of_its_distance_from_the_valence_band_meV_per_GPa": {"HSE06": 11, "DD-r²SCAN": 11, "r²SCAN": 11}, "growth_of_its_distance_from_the_conduction_band_meV_per_GPa": {"HSE06": -20, "DD-r²SCAN": -20, "r²SCAN": -17}}], "agreement_of_the_methods": "Each of the defect's volumes and slopes has 3 methods. Of the 13 that aren't close to zero, they agree on every sign, and their range is a median 7% of the largest size. They agree on the order of the charges' volumes.", "series_in_HSE06": {"hydrostatic_pressure": {"volume_change_%": [-1.5, 0.0, 1.5], "pressure_GPa": [3.1, 0.0, -2.89], "band_gap_eV": [5.426, 5.456, 5.486], "charge_+2": {"change_in_formation_energy_meV": [100, 0, -102], "the_same_at_the_conduction_band_meV": [39, 0, -42], "mean_distance_from_H_to_its_1_nearest_O_Å": [0.975, 0.975, 0.976], "mean_distance_from_F_to_its_2_nearest_Al_Å": [1.977, 1.994, 2.012]}, "charge_0": {"change_in_formation_energy_meV": [166, 0, -170], "mean_distance_from_F_to_its_1_nearest_Al_Å": [1.848, 1.844, 1.841], "mean_distance_from_H_to_its_1_nearest_Al_Å": [1.805, 1.795, 1.786]}, "(+2/0)_above_the_valence_band_eV": [3.887, 3.82]}, "biaxial_strain_on_(0 0 1)": {"strain_%": [-2.0, -1.0, 0.0, 1.0, 2.0], "stress_GPa": [-9.81, -4.72, 0.0, 4.4, 8.5], "volume_change_per_unit_strain": 1.55, "band_gap_eV": [5.244, 5.36, 5.456, 5.516, 5.526], "rise_of_the_valence_top_beyond_its_mean_slope_meV": [13, 3, 0, 23, 87], "charge_+2": {"change_in_formation_energy_meV": [null, null, 0, -72, -74], "the_same_at_the_conduction_band_meV": [null, null, 0, 48, 66], "mean_distance_from_H_to_its_1_nearest_O_Å": [null, null, 0.975, 0.98, 0.984], "mean_distance_from_F_to_its_2_nearest_Al_Å": [null, null, 1.994, 2.013, 2.035]}, "charge_0": {"change_in_formation_energy_meV": [175, 171, 0, -225, -474], "mean_distance_from_F_to_its_1_nearest_Al_Å": [2.341, 1.883, 1.844, 1.818, 1.798], "mean_distance_from_H_to_its_1_nearest_Al_Å": [2.787, 1.826, 1.795, 1.767, 1.74]}, "(+2/0)_above_the_valence_band_eV": [null, null]}, "uniaxial_stress_along_[1 0 0]_unless_another_is_named": {"strain_%": [-1.0, 0.0, 1.0], "stress_GPa": [-2.82, 0.0, 3.0], "volume_change_per_unit_strain": 0.34, "band_gap_eV": [4.99, 5.456, 5.163], "rise_of_the_valence_top_beyond_its_mean_slope_meV": [78, 0, 32], "charge_+2": {"direction": ["[1 1 0]", null, "[0 1 0]"], "change_in_formation_energy_meV": [106, 0, 14], "the_same_at_the_conduction_band_meV": [-827, 0, -572], "mean_distance_from_H_to_its_1_nearest_O_Å": [0.976, 0.975, 0.974], "mean_distance_from_F_to_its_2_nearest_Al_Å": [1.984, 1.994, 2.006]}, "charge_0": {"direction": ["[0 1 0]", null, "[1 1 0]"], "change_in_formation_energy_meV": [-36, 0, -198], "mean_distance_from_F_to_its_1_nearest_Al_Å": [1.848, 1.844, 1.839], "mean_distance_from_H_to_its_1_nearest_Al_Å": [1.793, 1.795, 1.771]}}}, "run_times": ["HSE06 relaxation and search for lower states of the perfect supercell, in the DFT code (160 atoms): 37 s on one H200.", "HSE06 relaxation and search for lower states, in the DFT code, 3 runs (161 atoms): 39 to 45 s each on one H100.", "HSE06 relaxations and searches for lower states under strain of the perfect supercell, in the DFT code, 4 runs (160 atoms): 50 to 96 s each on one H200.", "HSE06 relaxations and searches for lower states under strain, in the DFT code, 2 runs (161 atoms): 223 to 226 s each on one H100.", "DD-r²SCAN relaxation and search for lower states of the perfect supercell, in the DFT code (160 atoms): 49 s on one H200.", "DD-r²SCAN relaxation and search for lower states, in the DFT code, 2 runs (161 atoms): 43 to 44 s each on one H100.", "r²SCAN relaxation and search for lower states of the perfect supercell, in the DFT code (160 atoms): 339 s on 8 vCPUs (AMD EPYC).", "r²SCAN relaxation and search for lower states, in the DFT code, 2 runs (161 atoms): 195 to 302 s each on 8 vCPUs (AMD EPYC, Intel Xeon)."]}